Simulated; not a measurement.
{"formula": "Ag2ZnF8", "space_group": "P4/mcc", "property": "magnetic ground state among collinear orders", "method": {"name": "r²SCAN", "program": "dft", "known_error": "On insulators without a U in our tests, it told rightly whether a magnet has a net moment or is an antiferromagnet in 124 of 135, missed measured ordered moments by 0.4 μB on average, and gave an order to 9 of 22 that really have none. Its competing phases and elements may have used any of our builds. Put on one zero, their energies agreed within 0.13 meV per atom in nine of ten, but about one magnetic run in fifty ended in another state."}, "notes": ["In our tests on oxides and fluorides of Cu or Ag that is beyond divalent, the gap in r²SCAN was typically 45 to 65% narrower than HSE06's, which may itself be too wide."], "values": {"magnetic_order": "none", "kind_of_order_is_decided_in_this_method": true, "net_moment_μB_per_formula_unit": 0.0}, "structure": {"cell": {"a": 5.458, "c": 9.87}, "sites": [["Zn", "2a", 0, 0, 0.25], ["Ag", "4e", 0, 0.5, 0], ["F", "16n", 0.1559, 0.2953, 0.1341]], "relaxed_in": "r²SCAN", "starting_structure": "a guess, made by putting other elements into a known structure and scaling its cell"}, "ground_state": {"method": "r²SCAN", "program": "dft", "energy_above_hull_meV_per_atom": 28}, "notes_on_the_results": {"notes": ["The crystal lies 28 meV per atom above another structure of this formula, one built by analogy with a form of ZnAu₂F₈, in space group P2_1/c.", "No moments survive from a start with parallel spins."]}}